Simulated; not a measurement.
{"material": "I4/m Hf₅Te₄(110) on P4₂/mnm TiO₂(100)", "family": "metals on semiconductors and insulators", "design": {"substrate": "TiO2", "film": "Hf5Te4", "fit": 1}, "method": "One abrupt interface between two stoichiometric slabs in vacuum, at 0 K, with the film strained to the substrate. Indices are on the axes of each space group's standard setting. Each crystal was relaxed beforehand in r²SCAN+rVV10 in VASP. The learned potential PET-MAD ranked its faces and endings, and with D3 chose the arrangement, and but for magnetic metals and some other magnets set the film's thinning and inner displacements and each slab's far face, which DFT holds as they are. r²SCAN+rVV10 in our DFT code (PAW, 480 eV, dipole correction) relaxed up to 6 Å on each side of the interface, and the same atoms of each slab alone, for up to three pairs of endings. The values are those of the pair with the highest work of separation less the cost of its two cuts, which is the potential's less what the bare slabs gain in DFT. Band edges are those of the unstrained bulk crystals in HSE06, plus any spin–orbit shift from r²SCAN in VASP, lined up by the atoms' potentials in each slab's middle, and followed to the interface along any field there.", "check_against_measurements": {"summary": "The barriers were compared with published measurements on 249 pairs, whatever face was measured and with a pair's two barriers related by its measured gap, and were 0.45 eV off for electrons and 0.53 for holes (root mean square), with the largest misses on wide gaps. Their differences between two substrates under one metal beat predicting none, though for electrons only narrowly without the gaps of over 5 eV, but those between two metals on one substrate didn't: they were 0.44 eV off against 0.38, though 70% of those measured at 0.2 eV or more had the right sign. The works were compared with those of 62 pairs, mostly from liquid drops on ceramics or glass and then raised by 28% (the median by which the solid metals' calculated surface energies exceed their liquids' measured surface tensions), and were 0.76 J/m² too high on average, most of all on nitrides, SiC and diamond, and their differences were worse than predicting none (1.04 against 0.54 J/m²). The dipole is unchecked. Where two metals' barriers were calculated to differ by 0.65 eV or more, the measured difference was typically a third of that, so a ranking of metals is the calculation's, and may not hold in real contacts. The 25 electron barriers that were calculated at 0.6 eV or less, with 1.5 eV or more for holes, were 0.5 eV too low on average. About a fifth of the library was added after this comparison: most of its magnets, ordered alloys and semimetals, every crystal of over 24 atoms, and those with Pr, Nd or a noble gas. Eleven electron barriers with those metals, seven of them Cr's, were then 0.77 eV off, or 0.43 without Cr on BN, which was 2.2 eV too low. Three more were stopped unfinished.", "properties": {"electron barrier": {"bar": "missed, with an error in a change of substrate of 0.63 eV, against a bar of 0.40 and 1.31 for predicting no change", "least_change_taken_as_resolved": "0.65 eV"}, "hole barrier": {"bar": "missed, with an error in a change of substrate of 0.80 eV, against a bar of 0.40 and 1.71 for predicting no change", "least_change_taken_as_resolved": "0.8 eV"}}, "failed": {"a barrier's change between two metals on one substrate": "an error of 0.44 eV, against a bar of 0.40 and 0.38 for predicting no change", "work of separation": "an error in a change of 1.04 J/m², against a bar of 0.45 and 0.54 for predicting no change"}}, "known_limit": "Against measurements of liquid metals on crystals with a gap, this method's works of separation did worse than predicting no change. They are those of ideal, clean faces, and can be many times the measured ones, above all on diamond, SiC and nitrides.", "warnings": ["Nothing tests how far the two crystals would react in time, or whether this interface could be grown. Other faces, endings or oxygen contents can give very different values."], "caution": "Some of these results are doubtful; see the notes after them.", "substrate": {"formula": "TiO2", "space_group": "P4_2/mnm", "lattice_lengths_A": [4.587, 4.587, 2.957], "face": "(100)", "cells_in_the_ending": 1, "outer_planes_before_relaxing": "O, Ti at 0.9 Å, O at 1.8 Å, O at 2.3 Å", "on_the_relaxed_bare_face": "each element's outermost atom lies at a depth of 0.0 Å for O and 1.0 Å for Ti", "hse06_gap_eV": 3.37, "r2scan_rvv10_gap_without_spin_orbit_coupling_eV": 2.21, "spin_orbit_coupling_included": false, "bare_ionisation_energy_eV": 8.38, "bare_electron_affinity_eV": 5.01}, "film": {"formula": "Hf5Te4", "space_group": "I4/m", "lattice_lengths_A": [10.664, 10.664, 3.773], "face": "(110)", "cells_in_the_ending": 1, "outer_planes_before_relaxing": "HfTe, Te at 0.8 Å, Hf at 2.1 Å, Hf at 2.5 Å", "on_the_relaxed_bare_face": "each element's outermost atom lies at a depth of 0.0 Å for Te and 0.4 Å for Hf", "note": "The lattice lengths are the unstrained crystal's, and the bare levels the strained film's.", "bare_work_function_eV": 3.46}, "fit": "2 cells of Hf₅Te₄(110) on 4 of TiO₂(100), with [001] along [01-2], in 54.3 Å² and 132 atoms; the film is strained by −0.8% and −3.9% in the plane and +1.8% along its normal", "values": {"electron_barrier_eV": 0.45, "hole_barrier_eV": 2.93, "work_of_separation_J_per_m2": 1.23, "shortest_distance_across_A": 2.0, "interface_dipole_eV": -1.99}, "standard_errors": {"electron_barrier_eV": 0.2, "hole_barrier_eV": 0.2, "interface_dipole_eV": 0.2}, "definitions": {"electron_barrier_eV": "The substrate's conduction edge less the Fermi level.", "hole_barrier_eV": "The Fermi level less the substrate's valence edge.", "work_of_separation_J_per_m2": "The energy to part the interface into two relaxed slabs, with the film still strained.", "shortest_distance_across_A": "The shortest distance between an atom of the substrate and one of the film.", "interface_dipole_eV": "How far joining raises the film's levels against the substrate's, from where a common vacuum level puts them.", "standard_errors": "Rough allowances for tied endings, a field in a slab, charge in r²SCAN's bands or a semimetal's gap on the k-mesh. They aren't statistical, and leave out the method's own error."}, "search": ["the learned potential PET-MAD, with D3's dispersion, relaxed 32 placings, and has a work of separation of 1.45 J/m² for this one", "TiO₂ ends, before relaxing and in one cell of its face, in O, Ti at 0.9 Å, O at 1.8 Å, O at 2.3 Å", "Hf₅Te₄ ends, before relaxing and in one cell of its face, in HfTe, Te at 0.8 Å, Hf at 2.1 Å, Hf at 2.5 Å"], "other_endings": [], "bonding": "shortest distance across 2.00 Å (Hf–O, the film's atom first); contacts within 1.17 times their covalent radii and 0.7 Å of both atoms' shortest: Hf–O 7.4 per nm² at 2.00–2.10 Å, Te–Ti 1.8 per nm² at 3.36 Å", "structure": {"cell_A": [[5.915, 4.587, 0.0], [-5.915, 4.587, 0.0], [0.0, 0.0, 46.08]], "symbols": "O Ti O O Ti O O Ti O O Ti O O Ti O O Ti O O Ti O O Ti O O Ti O O Ti O O Ti O O Ti O O Ti O O Ti O O Ti O O Ti O O Ti O O Ti O O Ti O O Ti O O Ti O O Ti O O Ti O O Ti O O Ti O O Ti O O Ti O O Ti O O Ti O O Ti O O Ti O O Ti O Te Hf Te Hf Hf Hf Te Hf Te Te Hf Te Hf Hf Hf Te Hf Te Te Hf Te Hf Hf Hf Te Hf Te Te Hf Te Hf Hf Hf Te Hf Te", "substrate_atoms": 96, "positions_from_the_learned_potential_A": [[-2.96, 6.3, 6.59], [-1.48, 6.8, 7.57], [2.96, 3.41, 8.35], [-1.48, 5.59, 8.93], [-2.97, 4.55, 9.81], [4.44, 3.74, 10.7], [-2.96, 6.04, 11.22], [-1.48, 6.88, 12.12], [2.96, 3.19, 13.02], [-1.48, 5.49, 13.52], [-2.96, 4.59, 14.41], [4.44, 3.69, 15.31], [-2.96, 5.98, 15.81], [-1.48, 6.88, 16.71], [2.96, 3.19, 17.61], [-1.48, 5.49, 18.1], [-2.96, 4.59, 19.0], [4.43, 3.69, 19.92], [-2.94, 5.96, 20.45], [-1.45, 6.91, 21.25], [3.0, 3.26, 22.25], [-1.38, 5.6, 22.78], [-2.74, 4.62, 23.43], [3.63, 4.38, 25.2], [-0.0, 1.71, 6.59], [1.48, 2.21, 7.57], [0.0, 3.41, 8.35], [-4.44, 5.59, 8.93], [-0.01, 9.14, 9.81], [1.48, 3.74, 10.7], [0.0, 1.45, 11.22], [1.48, 2.29, 12.12], [-0.0, 3.19, 13.02], [-4.44, 5.49, 13.52], [0.0, 0.0, 14.41], [1.48, 3.69, 15.31], [-0.0, 1.4, 15.81], [1.48, 2.29, 16.71], [-0.0, 3.19, 17.61], [-4.44, 5.49, 18.1], [0.0, 0.0, 19.0], [1.46, 3.67, 19.94], [0.01, 1.23, 20.69], [1.55, 2.34, 21.24], [-0.01, 3.13, 22.29], [-4.21, 5.71, 22.87], [0.02, 0.37, 22.96], [1.35, 3.66, 24.69], [-0.0, 6.3, 6.59], [1.48, 6.8, 7.57], [0.0, 8.0, 8.35], [1.48, 5.59, 8.93], [-0.01, 4.55, 9.81], [-4.44, 3.74, 10.7], [0.0, 6.04, 11.22], [1.48, 6.88, 12.12], [0.0, 7.78, 13.02], [1.48, 5.49, 13.52], [0.0, 4.59, 14.41], [-4.44, 3.69, 15.31], [-0.0, 5.98, 15.81], [1.48, 6.88, 16.71], [0.0, 7.78, 17.61], [1.48, 5.49, 18.1], [0.0, 4.59, 19.0], [-4.43, 3.68, 19.94], [0.01, 5.95, 20.46], [1.44, 6.88, 21.3], [-0.01, 7.86, 22.23], [1.39, 5.62, 22.96], [-0.02, 4.37, 23.61], [0.13, 0.17, 24.7], [2.96, 6.3, 6.59], [-1.48, 2.21, 7.57], [-2.95, 3.41, 8.35], [4.44, 5.59, 8.93], [2.95, 4.55, 9.81], [-1.48, 3.74, 10.7], [2.96, 6.04, 11.22], [-1.48, 2.29, 12.12], [-2.96, 3.19, 13.02], [4.44, 5.49, 13.52], [2.96, 4.59, 14.41], [-1.48, 3.69, 15.31], [2.96, 5.98, 15.81], [-1.48, 2.29, 16.71], [-2.96, 3.19, 17.61], [4.44, 5.49, 18.1], [2.96, 4.59, 19.0], [-1.47, 3.66, 19.94], [2.92, 5.94, 20.47], [-1.55, 2.31, 21.23], [-2.99, 3.26, 22.24], [4.22, 5.66, 22.85], [2.8, 4.56, 23.53], [-1.51, 3.93, 24.6], [-1.42, 1.65, 39.49], [1.34, 1.14, 39.1], [-1.81, 5.23, 38.78], [-0.32, 3.29, 37.31], [-0.37, 0.3, 36.85], [-3.38, 4.19, 36.5], [-1.86, 2.22, 35.09], [0.85, 1.77, 34.38], [-2.26, 5.79, 34.31], [0.05, 2.8, 31.79], [2.85, 2.24, 31.73], [-3.3, 4.08, 31.08], [-1.74, 2.13, 29.67], [1.16, 1.44, 29.25], [-1.88, 5.25, 28.86], [-0.37, 3.22, 27.37], [5.16, 5.01, 26.47], [-3.71, 4.82, 26.68], [1.54, 3.95, 39.49], [4.3, 3.44, 39.1], [1.14, 7.52, 38.78], [2.64, 5.59, 37.31], [2.59, 2.59, 36.85], [-0.42, 6.49, 36.5], [1.1, 4.52, 35.09], [3.81, 4.06, 34.38], [0.7, 8.09, 34.31], [3.01, 5.1, 31.79], [5.81, 4.54, 31.73], [-0.34, 6.38, 31.02], [1.15, 4.36, 29.63], [4.05, 3.7, 29.19], [1.03, 7.72, 28.83], [2.53, 5.76, 27.54], [2.42, 3.15, 26.41], [-0.73, 6.76, 26.7]], "relaxed_positions_A": [[-2.96, 6.3, 6.59], [-1.48, 6.8, 7.57], [2.96, 3.41, 8.35], [-1.48, 5.59, 8.93], [-2.97, 4.55, 9.81], [4.44, 3.74, 10.7], [-2.96, 6.04, 11.22], [-1.48, 6.88, 12.12], [2.96, 3.19, 13.02], [-1.48, 5.49, 13.52], [-2.96, 4.59, 14.41], [4.44, 3.69, 15.31], [-2.96, 5.98, 15.81], [-1.48, 6.88, 16.71], [2.96, 3.19, 17.61], [-1.48, 5.49, 18.1], [-2.96, 4.59, 19.0], [4.44, 3.66, 19.91], [-2.93, 5.94, 20.42], [-1.43, 6.91, 21.26], [3.0, 3.27, 22.25], [-1.4, 5.59, 22.81], [-2.76, 4.6, 23.49], [3.6, 4.45, 25.22], [-0.0, 1.71, 6.59], [1.48, 2.21, 7.57], [0.0, 3.41, 8.35], [-4.44, 5.59, 8.93], [-0.01, 9.14, 9.81], [1.48, 3.74, 10.7], [0.0, 1.45, 11.22], [1.48, 2.29, 12.12], [0.0, 3.19, 13.02], [-4.44, 5.49, 13.52], [0.0, 0.0, 14.41], [1.48, 3.69, 15.31], [0.0, 1.4, 15.81], [1.48, 2.29, 16.71], [0.0, 3.19, 17.61], [-4.44, 5.49, 18.1], [0.0, 0.0, 19.0], [1.47, 3.64, 19.92], [0.0, 1.23, 20.7], [1.58, 2.33, 21.23], [-0.01, 3.12, 22.28], [-4.19, 5.7, 22.85], [0.02, 0.38, 22.96], [1.36, 3.62, 24.65], [-0.0, 6.3, 6.59], [1.48, 6.8, 7.57], [0.0, 8.0, 8.35], [1.48, 5.59, 8.93], [-0.01, 4.55, 9.81], [-4.44, 3.74, 10.7], [0.0, 6.04, 11.22], [1.48, 6.88, 12.12], [0.0, 7.78, 13.02], [1.48, 5.49, 13.52], [0.0, 4.59, 14.41], [-4.44, 3.69, 15.31], [0.0, 5.98, 15.81], [1.48, 6.88, 16.71], [0.0, 7.78, 17.61], [1.48, 5.49, 18.1], [0.0, 4.59, 19.0], [-4.44, 3.66, 19.94], [0.02, 5.9, 20.46], [1.43, 6.91, 21.31], [-0.01, 7.87, 22.27], [1.38, 5.62, 22.97], [-0.02, 4.34, 23.59], [0.13, 0.17, 24.7], [2.96, 6.3, 6.59], [-1.48, 2.21, 7.57], [-2.95, 3.41, 8.35], [4.44, 5.59, 8.93], [2.95, 4.55, 9.81], [-1.48, 3.74, 10.7], [2.96, 6.04, 11.22], [-1.48, 2.29, 12.12], [-2.96, 3.19, 13.02], [4.44, 5.49, 13.52], [2.96, 4.59, 14.41], [-1.48, 3.69, 15.31], [2.96, 5.98, 15.81], [-1.48, 2.29, 16.71], [-2.96, 3.19, 17.61], [4.44, 5.49, 18.1], [2.96, 4.59, 19.0], [-1.47, 3.64, 19.92], [2.91, 5.91, 20.46], [-1.58, 2.31, 21.22], [-2.99, 3.27, 22.27], [4.21, 5.66, 22.85], [2.81, 4.57, 23.52], [-1.49, 3.84, 24.59], [-1.41, 1.66, 39.58], [1.35, 1.15, 39.19], [-1.81, 5.23, 38.87], [-0.31, 3.3, 37.4], [-0.36, 0.3, 36.94], [-3.37, 4.2, 36.59], [-1.85, 2.23, 35.18], [0.86, 1.77, 34.47], [-2.25, 5.8, 34.4], [0.06, 2.81, 31.88], [2.86, 2.25, 31.82], [-3.28, 4.07, 31.16], [-1.71, 2.14, 29.75], [1.17, 1.46, 29.31], [-1.89, 5.25, 28.93], [-0.37, 3.23, 27.43], [5.15, 5.05, 26.47], [-3.7, 4.88, 26.7], [1.55, 3.95, 39.58], [4.31, 3.44, 39.19], [1.15, 7.53, 38.87], [2.64, 5.59, 37.4], [2.59, 2.59, 36.94], [-0.42, 6.49, 36.59], [1.11, 4.52, 35.18], [3.82, 4.07, 34.47], [0.71, 8.09, 34.4], [3.01, 5.1, 31.88], [5.82, 4.54, 31.82], [-0.32, 6.38, 31.08], [1.16, 4.36, 29.71], [4.05, 3.72, 29.27], [1.03, 7.74, 28.91], [2.56, 5.78, 27.62], [2.37, 3.23, 26.41], [-0.78, 6.82, 26.79]], "largest_force_eV_per_A": 0.029}, "notes_on_the_results": {"warnings": ["The Fermi level has reached r²SCAN's own conduction band, whose carriers hold it back, so the barriers are less sure. The edges are read just behind the relaxed atoms.", "The joined cell has rearranged, moving an atom of O in TiO₂ by 1.7 Å, and another search could end elsewhere.", "The crystals have begun to react or mix, and the values include that. These atoms have lost at least half of their shortest bonds to their own crystal, and are bonded to the other: 2 O of TiO₂ (from Ti to Hf)."]}, "run_times": ["structure search with the learned potential PET-MAD and D3 (132 atoms): 225 s on 16 vCPUs (Intel Xeon).", "r²SCAN+rVV10 potentials and edges of a bulk crystal in our DFT code (6 atoms): 4 s on 16 vCPUs (AMD EPYC).", "HSE06 band edges of a bulk crystal in our DFT code (6 atoms): 6 s on 16 vCPUs (AMD EPYC).", "r²SCAN+rVV10 relaxation of a slab in our DFT code, 3 runs (36 to 132 atoms): 34 to 286 s each on 16 vCPUs (AMD EPYC, Intel Xeon).", "r²SCAN+rVV10 single point of a slab in our DFT code (132 atoms): 444 s on 60 vCPUs (Intel Xeon).", "r²SCAN+rVV10 single point of a slab in our DFT code, 2 runs (36 to 96 atoms): 138 to 327 s each on 16 vCPUs (Intel Xeon)."]}